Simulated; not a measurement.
{"series": "Clusters of 3 Ir atoms", "what_changes": "the substrate", "about": "These values are gathered from the members' own records, and the series may have further members that aren't given here. A pair of members is compared in the methods that have both. The methods disagree on it if two put it in opposite orders, each by more than any stated margin, and it's otherwise too close to tell if one is within that margin. Signs are counted likewise. A percentage is null where the mean size is within the margin. Agreement between methods doesn't show that they're right.", "quantities": [{"quantity": "binding per atom, against lone adatoms, in eV", "methods_and_checks": ["Slab DFT in our DFT code, on the lowest flat and heaped clusters that a search with learned potentials and DFT found. Each semilocal method relaxed those, and any hybrid's or VASP's values are single points. A positive binding is a gain. One that breaks or much stretches a bond of the slab counts as reacted, and is used only where no other was found, or where most clusters react. A cluster is heaped if an atom sits on top of others, or stands over 1.2 Å above one and clearly further from the slab, so an upright one counts. Any other is called flat, and can be tilted, puckered or even three-dimensional. Either may be a saddle. This method missed our own marks against measurements. In r²SCAN+rVV10, dimers' binding on metals had a median error of 47% (0.09 eV; always guessing the measured median gives 34%), too strong in 6 of 14, with the right sign in 10 of 11 changes over 0.1 eV. Lone atoms' binding, nearly all on metals, had a median error of 26% (0.53 eV; always guessing the measured median gives 15%), too strong in 21 of 26, with the right sign in 48 of 62 changes over 0.1 eV. Whether the flat cluster of six is the lower gave the observed wetting in 50 of 59 pairs, and wrongly said 'wets' in 9 and 'does not wet' in 0, while guessing that metals alone are wetted gets 50. No nitride, silica or passivated face was among these. The search can miss a form's lowest cluster, and the slab, its mesh or a sheet's cell can be too small. A search of twice the effort from another seed, on 25 random pairs whose surface mostly stays intact, ended over 0.1 eV lower for 8 of 129 structures and as much higher for 1 (by at most 1.2 eV, or 11% of that one's binding against free atoms). It found 6 forms that the first hadn't, and missed 3. With a denser mesh (and a metal one layer thicker) or a wider sheet, the binding per atom of 12 clusters of four against free atoms moved by at most 0.09 eV (2%). Heaped less flat moved by at most 0.11 eV (10% of its mean size), but for one case whose new search missed the lowest heap, by 2.0 eV."], "members": [{"member": "4H-SiC(0001), with one H on each top Si atom", "note": "The surface reacts, and a lower structure may well have been missed.", "r²SCAN+rVV10": 0.83, "PBEsol": 0.75, "rev-vdW-DF2": 0.85}, {"member": "Ag(111)", "r²SCAN+rVV10": 1.46, "RPBE": 1.4, "PBEsol": 1.57}, {"member": "Al(111)", "note": "The surface reacts, and a lower structure may well have been missed.", "r²SCAN+rVV10": 0.58, "RPBE": 0.33, "PBEsol": 0.4}, {"member": "Co(0001)", "RPBE": 0.35, "r²SCAN+rVV10": 0.3}, {"member": "Cu(100)", "note": "Its own record lists doubts.", "r²SCAN+rVV10": 0.89, "RPBE": 0.76, "PBEsol": 0.87}, {"member": "Cu(111)", "r²SCAN+rVV10": 1.16, "RPBE": 1.01, "PBEsol": 1.16}, {"member": "Ge(100)-(2×1), with one H on each dimer atom", "note": "The surface reacts, and a lower structure may well have been missed.", "r²SCAN+rVV10": 0.8, "PBEsol": 0.72, "rev-vdW-DF2": 0.53}, {"member": "Ir(111)", "r²SCAN+rVV10": 0.65, "RPBE": 0.58, "PBEsol": 0.69}, {"member": "Mo(110)", "r²SCAN+rVV10": 0.13, "RPBE": 0.07, "PBEsol": 0.17}, {"member": "Mo(110), with half a layer of O in threefold hollows (2×1)", "note": "The surface reacts, and a lower structure may well have been missed.", "r²SCAN+rVV10": 0.58, "RPBE": 0.48, "PBEsol": 0.62}, {"member": "Pt(111)", "note": "Its own record lists doubts.", "r²SCAN+rVV10": 0.73, "RPBE": 0.68, "PBEsol": 0.9}, {"member": "Rh(111)", "note": "Its own record lists doubts.", "PBEsol": 0.86, "r²SCAN+rVV10": 0.73, "RPBE": 0.72}, {"member": "Ru(0001)", "r²SCAN+rVV10": 0.37, "RPBE": 0.29, "PBEsol": 0.4}, {"member": "Ru(0001), with a full layer of H in fcc hollows", "note": "The surface reacts, and a lower structure may well have been missed.", "r²SCAN+rVV10": 0.75, "RPBE": 0.6, "PBEsol": 0.83}, {"member": "Ru(0001), with a quarter layer of O in hcp hollows (2×2)", "note": "The surface reacts, and a lower structure may well have been missed.", "r²SCAN+rVV10": 0.59, "RPBE": 0.2, "PBEsol": 0.53}, {"member": "Si(100)-(2×1), with one Cl on each dimer atom", "note": "The cluster that the energies use lies wholly beneath the slab's top layer, so they say nothing of how the metal binds to this surface or wets it. The surface reacts, and a lower structure may well have been missed.", "r²SCAN+rVV10": 0.88, "PBEsol": 0.82, "rev-vdW-DF2": 0.87}, {"member": "Si(100)-(2×1), with one H on each dimer atom", "note": "The surface reacts, and a lower structure may well have been missed.", "r²SCAN+rVV10": 0.77, "PBEsol": 0.71, "rev-vdW-DF2": 0.79}, {"member": "Si(100)-(2×1), with one OH and one H on each dimer, and every OH on the same side of the row", "note": "The surface reacts, and a lower structure may well have been missed.", "r²SCAN+rVV10": 0.71, "PBEsol": 0.5, "rev-vdW-DF2": 0.83}, {"member": "Si(111), with one CH₃ on each top Si atom", "note": "In r²SCAN+rVV10 the lone adatom has sunk into the surface, while 3 of the 3 atoms of the cluster that the energies use lie over 1.5 Å higher. So its bindings against lone adatoms include the cost of bringing those up, and don't say how atoms bind when they meet on top of the surface. A reacted structure lies 9.9 eV lower in r²SCAN+rVV10. A cluster on top may be only metastable, and bindings can't be compared between metals here. Its own record lists doubts.", "r²SCAN+rVV10": -2.48, "PBEsol": -2.88, "rev-vdW-DF2": -2.29}, {"member": "Si(111), with one H on each top Si atom", "note": "The surface reacts, and a lower structure may well have been missed.", "r²SCAN+rVV10": 1.08, "PBEsol": 0.97, "rev-vdW-DF2": 1.13}, {"member": "Ta(110)", "r²SCAN+rVV10": -0.16, "RPBE": -0.19, "PBEsol": -0.09}, {"member": "Ti(0001)", "note": "Its own record lists doubts.", "PBEsol": -0.08, "r²SCAN+rVV10": 0.13, "RPBE": -0.13}, {"member": "TiN(111), with a full layer of F in the places of the next N", "note": "The surface reacts, and a lower structure may well have been missed.", "r²SCAN+rVV10": 0.32, "RPBE": 0.36, "PBEsol": 0.49}, {"member": "TiN(111), with a full layer of O in the places of the next N", "note": "A reacted structure lies 0.6 eV lower in r²SCAN+rVV10. Its own record lists doubts.", "r²SCAN+rVV10": 2.14, "RPBE": 2.2, "PBEsol": 2.15}, {"member": "TiN(111), with a full layer of O in the places of the next N, and H on one O in three", "note": "A reacted structure lies 2.5 eV lower in r²SCAN+rVV10. Its own record lists doubts.", "r²SCAN+rVV10": 2.38, "RPBE": 2.37}, {"member": "W(110)", "r²SCAN+rVV10": 0.12, "RPBE": 0.06, "PBEsol": 0.15}, {"member": "W(110), with half a layer of O in threefold hollows (2×1)", "note": "The surface reacts, and a lower structure may well have been missed.", "r²SCAN+rVV10": 0.07, "RPBE": -0.05, "PBEsol": 0.15}, {"member": "a free monolayer of MoS₂, with one top S in 16 missing", "note": "The lone adatom sits in the cell's one vacancy, so a binding against lone adatoms or smaller clusters sets one cluster on one vacancy against parts that each have their own. It's far weaker than the binding of an atom that arrives over the perfect sheet, and a negative value doesn't mean that the atoms repel. Its own record lists doubts.", "r²SCAN+rVV10": -0.12, "PBEsol": 0.09, "rev-vdW-DF2": -0.09}, {"member": "bare AlN(10-10)", "r²SCAN+rVV10": 1.42, "PBEsol": 1.47, "rev-vdW-DF2": 1.47}, {"member": "bare C54-TiSi₂(001)", "note": "The surface reacts, and a lower structure may well have been missed.", "r²SCAN+rVV10": -0.53, "RPBE": -0.35, "PBEsol": -0.26}, {"member": "bare CoSi₂(111), ending in a Si–Co–Si trilayer", "note": "The surface reacts, and a lower structure may well have been missed.", "r²SCAN+rVV10": 0.05, "RPBE": -0.11}, {"member": "bare GaN(10-10)", "r²SCAN+rVV10": 1.37, "PBEsol": 1.61, "rev-vdW-DF2": 1.45}, {"member": "bare Ge(100), with buckled dimers (p(2×2))", "note": "The cluster that the energies use lies wholly beneath the slab's top layer, so they say nothing of how the metal binds to this surface or wets it. In rev-vdW-DF2 a structure is from another search. The surface reacts, and a lower structure may well have been missed.", "r²SCAN+rVV10": 0.44, "PBEsol": 0.35, "rev-vdW-DF2": 0.36}, {"member": "bare InP(110)", "note": "The surface reacts, and a lower structure may well have been missed.", "r²SCAN+rVV10": 0.63, "PBEsol": 0.61, "rev-vdW-DF2": 0.43}, {"member": "bare IrO₂(110)", "note": "Its own record lists doubts.", "r²SCAN+rVV10": 1.17, "RPBE": 1.14, "PBEsol": 1.41}, {"member": "bare MgO(100)", "r²SCAN+rVV10": 1.97, "PBEsol": 2.2, "rev-vdW-DF2": 1.99}, {"member": "bare NiAl(110)", "r²SCAN+rVV10": 0.46, "RPBE": 0.44}, {"member": "bare NiSi(010), in the setting Pnma, whose b is the shortest axis", "note": "The surface reacts, and a lower structure may well have been missed.", "r²SCAN+rVV10": -0.18, "RPBE": 0.03}, {"member": "bare RuAl(110)", "note": "Its own record lists doubts.", "PBEsol": 0.46, "r²SCAN+rVV10": 0.48, "RPBE": 0.42}, {"member": "bare RuO₂(110)", "note": "Its own record lists doubts.", "PBEsol": 1.12, "r²SCAN+rVV10": 1.18, "RPBE": 0.67}, {"member": "bare Si(100), with buckled dimers (p(2×2))", "note": "The cluster that the energies use lies wholly beneath the slab's top layer, so they say nothing of how the metal binds to this surface or wets it. In PBEsol a structure is from another search. The surface reacts, and a lower structure may well have been missed.", "r²SCAN+rVV10": 0.32, "PBEsol": 0.7, "rev-vdW-DF2": 0.3}, {"member": "bare TaC(100)", "r²SCAN+rVV10": 0.73, "RPBE": 0.58, "PBEsol": 0.75}, {"member": "bare TiC(100)", "r²SCAN+rVV10": 0.87, "RPBE": 0.8, "PBEsol": 0.84}, {"member": "bare TiN(100)", "r²SCAN+rVV10": 0.81, "RPBE": 0.85, "PBEsol": 0.89}, {"member": "bare TiN(111), ending in Ti", "note": "Its own record lists doubts.", "PBEsol": 0.04, "r²SCAN+rVV10": 0.1, "RPBE": -0.01}, {"member": "bare WC(0001), ending in W", "r²SCAN+rVV10": 0.22, "RPBE": 0.14, "PBEsol": 0.21}, {"member": "bare ZrN(100)", "note": "Its own record lists doubts.", "r²SCAN+rVV10": 0.45, "RPBE": 0.56, "PBEsol": 0.62}, {"member": "bare hexagonal La₂O₃(0001)", "note": "The surface reacts, and a lower structure may well have been missed.", "r²SCAN+rVV10": 1.54, "PBEsol": 1.66, "rev-vdW-DF2": 1.58}, {"member": "bare monoclinic HfO₂(-111)", "note": "A reacted structure lies 0.4 eV lower in r²SCAN+rVV10. In rev-vdW-DF2 its lone adatom is another, from a wider search. Its own record lists doubts.", "r²SCAN+rVV10": 1.7, "PBEsol": 1.9, "rev-vdW-DF2": 1.78}, {"member": "bare monoclinic WO₃(001)", "note": "Its own record lists doubts.", "r²SCAN+rVV10": 0.73, "PBEsol": 0.64, "rev-vdW-DF2": 0.71}, {"member": "bare monoclinic ZrO₂(-111)", "note": "Its own record lists doubts.", "r²SCAN+rVV10": 1.6, "PBEsol": 1.65, "rev-vdW-DF2": 1.67}, {"member": "bare rutile TiO₂(110)", "r²SCAN+rVV10": 1.78}, {"member": "bare tetragonal W₂N(001), of the β-Mo₂N type", "note": "The surface reacts, and a lower structure may well have been missed.", "PBEsol": 0.19, "r²SCAN+rVV10": 0.07, "RPBE": 0.25}, {"member": "bare wurtzite ZnO(10-10)", "note": "Its flat form's atoms differ in height by 1.0 Å, so that form isn't a level layer. A reacted structure lies 1.2 eV lower in r²SCAN+rVV10. Its own record lists doubts.", "r²SCAN+rVV10": 1.85, "rev-vdW-DF2": 1.87}, {"member": "bare α-Al₂O₃(0001)", "note": "Its flat form's atoms differ in height by 1.5 Å, so that form isn't a level layer.", "r²SCAN+rVV10": 2.05, "PBEsol": 2.32, "rev-vdW-DF2": 2.12}, {"member": "bare α-MoO₃(010)", "note": "Its own record lists doubts.", "r²SCAN+rVV10": 0.43, "PBEsol": 0.51, "rev-vdW-DF2": 0.47}, {"member": "bare β-Mo₂N(001)", "note": "A reacted structure lies 1.4 eV lower in PBEsol. Its own record lists doubts.", "PBEsol": 0.01, "r²SCAN+rVV10": 0.01, "RPBE": -0.1}, {"member": "bare β-Si₃N₄(0001)", "r²SCAN+rVV10": 0.47, "PBEsol": 0.3, "rev-vdW-DF2": 0.44}, {"member": "fluorinated α-Al₂O₃(0001), with 15.3 bridging F per nm²", "r²SCAN+rVV10": 2.64, "PBEsol": 3.38, "rev-vdW-DF2": 2.97}, {"member": "graphene", "note": "In PBEsol its lone adatom is another, from a wider search.", "r²SCAN+rVV10": 2.19, "PBEsol": 2.2, "rev-vdW-DF2": 2.13}, {"member": "hydroxylated monoclinic HfO₂(-111), with 2.3 terminal OH and 2.3 bridging OH per nm²", "note": "The surface reacts, and a lower structure may well have been missed.", "r²SCAN+rVV10": 0.67, "PBEsol": 0.87, "rev-vdW-DF2": 0.83}, {"member": "hydroxylated α-Al₂O₃(0001), with 15.3 bridging OH per nm²", "note": "Its flat form's atoms differ in height by 1.0 Å, so that form isn't a level layer. Its own record lists doubts.", "r²SCAN+rVV10": 2.22, "PBEsol": 2.44, "rev-vdW-DF2": 2.23}, {"member": "monolayer 1T-HfS₂", "note": "The surface reacts, and a lower structure may well have been missed.", "r²SCAN+rVV10": 1.26, "PBEsol": 1.16, "rev-vdW-DF2": 1.19}, {"member": "monolayer 1T-PtSe₂", "note": "Its flat form's atoms differ in height by 1.0 Å, so that form isn't a level layer. A reacted structure lies 3.8 eV lower in r²SCAN+rVV10. Its own record lists doubts.", "r²SCAN+rVV10": 1.31, "PBEsol": 1.3, "rev-vdW-DF2": 1.2}, {"member": "monolayer 1T-SnS₂", "note": "The surface reacts, and a lower structure may well have been missed.", "r²SCAN+rVV10": 0.89, "PBEsol": 0.85, "rev-vdW-DF2": 0.77}, {"member": "monolayer MoSe₂", "note": "Its flat form's atoms differ in height by 0.9 Å, so that form isn't a level layer. Its own record lists doubts.", "r²SCAN+rVV10": 1.08, "PBEsol": 1.04, "rev-vdW-DF2": 1.08}, {"member": "monolayer MoS₂", "note": "A reacted structure lies 1.1 eV lower in r²SCAN+rVV10. Its own record lists doubts.", "r²SCAN+rVV10": 1.0, "PBEsol": 0.98, "rev-vdW-DF2": 0.99}, {"member": "monolayer MoTe₂", "note": "Its flat form's atoms differ in height by 1.0 Å, so that form isn't a level layer. A reacted structure lies 3.8 eV lower in r²SCAN+rVV10. Its own record lists doubts.", "r²SCAN+rVV10": 0.85, "PBEsol": 0.81, "rev-vdW-DF2": 0.85}, {"member": "monolayer WSe₂", "note": "Its flat form's atoms differ in height by 1.0 Å, so that form isn't a level layer. Its own record lists doubts.", "r²SCAN+rVV10": 1.24, "PBEsol": 1.1, "rev-vdW-DF2": 1.22}, {"member": "monolayer WS₂", "note": "Its own record lists doubts.", "r²SCAN+rVV10": 1.17, "PBEsol": 1.08, "rev-vdW-DF2": 1.15}, {"member": "monolayer h-BN", "note": "In rev-vdW-DF2 its lone adatom is another, from a wider search.", "r²SCAN+rVV10": 2.3, "PBEsol": 2.44, "rev-vdW-DF2": 2.31}, {"member": "α-cristobalite SiO₂(101) with 2.4 OSiMe₃ and 2.4 OH per nm²", "note": "Its flat form's atoms differ in height by 1.0 Å, so that form isn't a level layer. A reacted structure lies 1.7 eV lower in r²SCAN+rVV10. In PBEsol a structure is from another search. Its own record lists doubts.", "r²SCAN+rVV10": 1.84, "rev-vdW-DF2": 1.87}, {"member": "α-cristobalite SiO₂(101) with 4.9 Cl per nm²", "note": "A reacted structure lies 3.4 eV lower in r²SCAN+rVV10. Its own record lists doubts.", "r²SCAN+rVV10": 1.7, "rev-vdW-DF2": 1.77}, {"member": "α-cristobalite SiO₂(101) with 4.9 F per nm²", "note": "A reacted structure lies 0.9 eV lower in r²SCAN+rVV10. Its own record lists doubts.", "r²SCAN+rVV10": 2.29}, {"member": "α-cristobalite SiO₂(101) with 4.9 NH₂ per nm²", "note": "Its own record lists doubts.", "r²SCAN+rVV10": 0.9}, {"member": "α-cristobalite SiO₂(101) with 4.9 Si–CH₃ per nm²", "note": "A reacted structure lies 2.1 eV lower in r²SCAN+rVV10. Its own record lists doubts.", "r²SCAN+rVV10": 2.72, "rev-vdW-DF2": 3.12}, {"member": "α-cristobalite SiO₂(101) with 4.9 Si–H per nm²", "note": "The surface reacts, and a lower structure may well have been missed.", "r²SCAN+rVV10": 1.5, "PBEsol": 1.76, "rev-vdW-DF2": 1.67}, {"member": "α-cristobalite SiO₂(101) with 4.9 single silanols per nm²", "note": "A reacted structure lies 0.4 eV lower in r²SCAN+rVV10. Its own record lists doubts.", "r²SCAN+rVV10": 2.17, "PBEsol": 1.98, "rev-vdW-DF2": 2.17}, {"member": "β-Si₃N₄(10-10) with 4.5 NH₂ and 4.5 NH per nm²", "note": "A reacted structure lies 0.5 eV lower in r²SCAN+rVV10. Its own record lists doubts.", "r²SCAN+rVV10": 1.66, "PBEsol": 1.42}]}, {"quantity": "energy per atom over the bulk metal, in eV", "methods_and_checks": ["Slab DFT in our DFT code, on the lowest flat and heaped clusters that a search with learned potentials and DFT found. Each semilocal method relaxed those, and any hybrid's or VASP's values are single points. A positive binding is a gain. One that breaks or much stretches a bond of the slab counts as reacted, and is used only where no other was found, or where most clusters react. A cluster is heaped if an atom sits on top of others, or stands over 1.2 Å above one and clearly further from the slab, so an upright one counts. Any other is called flat, and can be tilted, puckered or even three-dimensional. Either may be a saddle. This method missed our own marks against measurements. In r²SCAN+rVV10, dimers' binding on metals had a median error of 47% (0.09 eV; always guessing the measured median gives 34%), too strong in 6 of 14, with the right sign in 10 of 11 changes over 0.1 eV. Lone atoms' binding, nearly all on metals, had a median error of 26% (0.53 eV; always guessing the measured median gives 15%), too strong in 21 of 26, with the right sign in 48 of 62 changes over 0.1 eV. Whether the flat cluster of six is the lower gave the observed wetting in 50 of 59 pairs, and wrongly said 'wets' in 9 and 'does not wet' in 0, while guessing that metals alone are wetted gets 50. No nitride, silica or passivated face was among these. The search can miss a form's lowest cluster, and the slab, its mesh or a sheet's cell can be too small. A search of twice the effort from another seed, on 25 random pairs whose surface mostly stays intact, ended over 0.1 eV lower for 8 of 129 structures and as much higher for 1 (by at most 1.2 eV, or 11% of that one's binding against free atoms). It found 6 forms that the first hadn't, and missed 3. With a denser mesh (and a metal one layer thicker) or a wider sheet, the binding per atom of 12 clusters of four against free atoms moved by at most 0.09 eV (2%). Heaped less flat moved by at most 0.11 eV (10% of its mean size), but for one case whose new search missed the lowest heap, by 2.0 eV."], "members": [{"member": "4H-SiC(0001), with one H on each top Si atom", "note": "The surface reacts, and a lower structure may well have been missed.", "r²SCAN+rVV10": 2.0, "PBEsol": 1.71, "rev-vdW-DF2": 1.98}, {"member": "Ag(111)", "r²SCAN+rVV10": 2.83, "RPBE": 2.53, "PBEsol": 2.94}, {"member": "Al(111)", "note": "The surface reacts, and a lower structure may well have been missed.", "r²SCAN+rVV10": -1.55, "RPBE": -1.54, "PBEsol": -1.43}, {"member": "Co(0001)", "RPBE": 1.2, "r²SCAN+rVV10": 1.43}, {"member": "Cu(100)", "note": "Its own record lists doubts.", "r²SCAN+rVV10": 1.66, "RPBE": 1.47, "PBEsol": 1.76}, {"member": "Cu(111)", "r²SCAN+rVV10": 2.23, "PBEsol": 2.32}, {"member": "Ge(100)-(2×1), with one H on each dimer atom", "note": "The surface reacts, and a lower structure may well have been missed.", "r²SCAN+rVV10": 1.13, "PBEsol": 1.0, "rev-vdW-DF2": 0.94}, {"member": "Ir(111)", "r²SCAN+rVV10": 1.51, "RPBE": 1.23, "PBEsol": 1.55}, {"member": "Mo(110)", "r²SCAN+rVV10": 0.03, "RPBE": -0.23, "PBEsol": 0.07}, {"member": "Mo(110), with half a layer of O in threefold hollows (2×1)", "note": "The surface reacts, and a lower structure may well have been missed.", "r²SCAN+rVV10": 0.76, "RPBE": 0.56, "PBEsol": 0.7}, {"member": "Pt(111)", "note": "Its own record lists doubts.", "r²SCAN+rVV10": 1.81, "RPBE": 1.54, "PBEsol": 1.89}, {"member": "Rh(111)", "note": "Its own record lists doubts.", "PBEsol": 1.67, "r²SCAN+rVV10": 1.69, "RPBE": 1.37}, {"member": "Ru(0001)", "r²SCAN+rVV10": 1.08, "RPBE": 0.81, "PBEsol": 1.1}, {"member": "Ru(0001), with a full layer of H in fcc hollows", "note": "The surface reacts, and a lower structure may well have been missed.", "r²SCAN+rVV10": 1.27, "RPBE": 0.93, "PBEsol": 1.39}, {"member": "Ru(0001), with a quarter layer of O in hcp hollows (2×2)", "note": "The surface reacts, and a lower structure may well have been missed.", "r²SCAN+rVV10": 1.47, "RPBE": 1.16, "PBEsol": 1.42}, {"member": "Si(100)-(2×1), with one Cl on each dimer atom", "note": "The cluster that the energies use lies wholly beneath the slab's top layer, so they say nothing of how the metal binds to this surface or wets it. The surface reacts, and a lower structure may well have been missed.", "r²SCAN+rVV10": 0.77, "PBEsol": 0.54, "rev-vdW-DF2": 0.79}, {"member": "Si(100)-(2×1), with one F on each dimer atom", "note": "The surface reacts, and a lower structure may well have been missed.", "r²SCAN+rVV10": 0.47, "PBEsol": 0.33, "rev-vdW-DF2": 0.45}, {"member": "Si(100)-(2×1), with one H on each dimer atom", "note": "The surface reacts, and a lower structure may well have been missed.", "r²SCAN+rVV10": 1.01, "PBEsol": 0.75, "rev-vdW-DF2": 1.0}, {"member": "Si(100)-(2×1), with one NH₂ and one H on each dimer, and every NH₂ on the same side of the row", "note": "The surface reacts, and a lower structure may well have been missed.", "r²SCAN+rVV10": 1.04, "PBEsol": 0.82, "rev-vdW-DF2": 0.99}, {"member": "Si(100)-(2×1), with one OH and one H on each dimer, and every OH on the same side of the row", "note": "The surface reacts, and a lower structure may well have been missed.", "r²SCAN+rVV10": 0.7, "PBEsol": 0.6, "rev-vdW-DF2": 0.71}, {"member": "Si(110), with one H on each top Si atom", "note": "The surface reacts, and a lower structure may well have been missed.", "r²SCAN+rVV10": 1.09, "PBEsol": 0.74, "rev-vdW-DF2": 1.04}, {"member": "Si(111), with one CH₃ on each top Si atom", "note": "A reacted structure lies 9.9 eV lower in r²SCAN+rVV10. A cluster on top may be only metastable, and bindings can't be compared between metals here. Its own record lists doubts.", "r²SCAN+rVV10": 4.37, "PBEsol": 4.45, "rev-vdW-DF2": 4.27}, {"member": "Si(111), with one H on each top Si atom", "note": "The surface reacts, and a lower structure may well have been missed.", "r²SCAN+rVV10": 0.91, "PBEsol": 0.7, "rev-vdW-DF2": 0.88}, {"member": "Si₀.₅Ge₀.₅(100)-(2×1), with one H on each dimer atom", "note": "The surface reacts, and a lower structure may well have been missed.", "r²SCAN+rVV10": 0.96, "PBEsol": 0.73, "rev-vdW-DF2": 0.83}, {"member": "Ta(110)", "r²SCAN+rVV10": -0.69, "RPBE": -0.89, "PBEsol": -0.48}, {"member": "Ti(0001)", "note": "Its own record lists doubts.", "PBEsol": -0.78, "r²SCAN+rVV10": -0.59, "RPBE": -1.01}, {"member": "TiN(111), with a full layer of F in the places of the next N", "note": "The surface reacts, and a lower structure may well have been missed.", "r²SCAN+rVV10": 2.44, "RPBE": 2.1, "PBEsol": 2.47}, {"member": "TiN(111), with a full layer of O in the places of the next N", "note": "A reacted structure lies 0.6 eV lower in r²SCAN+rVV10. Its own record lists doubts.", "r²SCAN+rVV10": 3.8, "RPBE": 3.43, "PBEsol": 3.98}, {"member": "TiN(111), with a full layer of O in the places of the next N, and H on one O in three", "note": "A reacted structure lies 2.5 eV lower in r²SCAN+rVV10. Its own record lists doubts.", "r²SCAN+rVV10": 3.82, "RPBE": 3.4, "PBEsol": 4.06}, {"member": "W(110)", "r²SCAN+rVV10": -0.3, "RPBE": -0.52, "PBEsol": -0.2}, {"member": "W(110), with half a layer of O in threefold hollows (2×1)", "note": "The surface reacts, and a lower structure may well have been missed.", "r²SCAN+rVV10": 0.7, "RPBE": 0.54, "PBEsol": 0.68}, {"member": "a free monolayer of MoS₂, with one top S in 16 missing", "note": "Its own record lists doubts.", "r²SCAN+rVV10": 2.25, "PBEsol": 2.13, "rev-vdW-DF2": 2.16}, {"member": "bare AlN(10-10)", "r²SCAN+rVV10": 2.31, "PBEsol": 2.39, "rev-vdW-DF2": 2.19}, {"member": "bare C54-TiSi₂(001)", "note": "The surface reacts, and a lower structure may well have been missed.", "r²SCAN+rVV10": -1.54, "RPBE": -1.22, "PBEsol": -1.25}, {"member": "bare CoSi₂(111), ending in a Si–Co–Si trilayer", "note": "The surface reacts, and a lower structure may well have been missed.", "r²SCAN+rVV10": -0.45, "RPBE": -0.3}, {"member": "bare GaN(10-10)", "r²SCAN+rVV10": 2.42, "PBEsol": 2.57, "rev-vdW-DF2": 2.3}, {"member": "bare Ge(100), with buckled dimers (p(2×2))", "note": "The cluster that the energies use lies wholly beneath the slab's top layer, so they say nothing of how the metal binds to this surface or wets it. In rev-vdW-DF2 a structure is from another search. The surface reacts, and a lower structure may well have been missed.", "r²SCAN+rVV10": 0.29, "PBEsol": 0.14, "rev-vdW-DF2": 0.15}, {"member": "bare InP(110)", "note": "The surface reacts, and a lower structure may well have been missed.", "r²SCAN+rVV10": 0.61, "PBEsol": 0.47, "rev-vdW-DF2": 0.43}, {"member": "bare IrO₂(110)", "note": "Its own record lists doubts.", "r²SCAN+rVV10": 2.0, "PBEsol": 2.24}, {"member": "bare MgO(100)", "r²SCAN+rVV10": 3.53, "PBEsol": 3.77, "rev-vdW-DF2": 3.54}, {"member": "bare NiAl(110)", "r²SCAN+rVV10": 1.42, "RPBE": 1.14}, {"member": "bare NiSi(010), in the setting Pnma, whose b is the shortest axis", "note": "The surface reacts, and a lower structure may well have been missed.", "r²SCAN+rVV10": -0.63, "RPBE": -0.69}, {"member": "bare RuAl(110)", "note": "Its own record lists doubts.", "PBEsol": 1.03, "r²SCAN+rVV10": 1.04, "RPBE": 0.8}, {"member": "bare RuO₂(110)", "note": "Its own record lists doubts.", "PBEsol": 2.5, "r²SCAN+rVV10": 2.44, "RPBE": 2.24}, {"member": "bare Si(100), with buckled dimers (p(2×2))", "note": "The cluster that the energies use lies wholly beneath the slab's top layer, so they say nothing of how the metal binds to this surface or wets it. In PBEsol a structure is from another search. The surface reacts, and a lower structure may well have been missed.", "r²SCAN+rVV10": -0.15, "PBEsol": -0.37, "rev-vdW-DF2": -0.04}, {"member": "bare Si₀.₅Ge₀.₅(100), with buckled dimers (p(2×2))", "note": "The surface reacts, and a lower structure may well have been missed.", "r²SCAN+rVV10": 0.23}, {"member": "bare TaC(100)", "r²SCAN+rVV10": 1.17, "RPBE": 0.96, "PBEsol": 1.17}, {"member": "bare TiC(100)", "r²SCAN+rVV10": 1.63, "RPBE": 1.34, "PBEsol": 1.59}, {"member": "bare TiN(100)", "r²SCAN+rVV10": 2.1, "RPBE": 1.78, "PBEsol": 2.19}, {"member": "bare TiN(111), ending in Ti", "note": "Its own record lists doubts.", "PBEsol": -0.33, "r²SCAN+rVV10": -0.39, "RPBE": -0.69}, {"member": "bare WC(0001), ending in W", "r²SCAN+rVV10": 0.02, "RPBE": -0.21, "PBEsol": 0.06}, {"member": "bare ZrN(100)", "note": "Its own record lists doubts.", "r²SCAN+rVV10": 1.38, "RPBE": 1.14, "PBEsol": 1.57}, {"member": "bare bixbyite In₂O₃(111)", "note": "The surface reacts, and a lower structure may well have been missed.", "r²SCAN+rVV10": 2.19, "PBEsol": 2.03, "rev-vdW-DF2": 2.03}, {"member": "bare hexagonal La₂O₃(0001)", "note": "The surface reacts, and a lower structure may well have been missed.", "r²SCAN+rVV10": 2.96, "PBEsol": 2.87, "rev-vdW-DF2": 2.86}, {"member": "bare monoclinic HfO₂(-111)", "note": "A reacted structure lies 0.4 eV lower in r²SCAN+rVV10. In rev-vdW-DF2 its lone adatom is another, from a wider search. Its own record lists doubts.", "r²SCAN+rVV10": 2.88, "PBEsol": 2.97, "rev-vdW-DF2": 2.8}, {"member": "bare monoclinic WO₃(001)", "note": "Its own record lists doubts.", "r²SCAN+rVV10": 3.03, "PBEsol": 2.99, "rev-vdW-DF2": 2.96}, {"member": "bare monoclinic ZrO₂(-111)", "note": "Its own record lists doubts.", "r²SCAN+rVV10": 2.87, "PBEsol": 2.93, "rev-vdW-DF2": 2.77}, {"member": "bare rutile TiO₂(110)", "r²SCAN+rVV10": 3.13, "PBEsol": 3.19, "rev-vdW-DF2": 3.1}, {"member": "bare tetragonal W₂N(001), of the β-Mo₂N type", "note": "The surface reacts, and a lower structure may well have been missed.", "PBEsol": -0.08, "r²SCAN+rVV10": -0.22, "RPBE": -0.28}, {"member": "bare wurtzite ZnO(10-10)", "note": "Its flat form's atoms differ in height by 1.0 Å, so that form isn't a level layer. A reacted structure lies 1.2 eV lower in r²SCAN+rVV10. Its own record lists doubts.", "r²SCAN+rVV10": 2.97, "rev-vdW-DF2": 2.98}, {"member": "bare α-Al₂O₃(0001)", "note": "Its flat form's atoms differ in height by 1.5 Å, so that form isn't a level layer.", "r²SCAN+rVV10": 3.33, "PBEsol": 3.53, "rev-vdW-DF2": 3.24}, {"member": "bare α-MoO₃(010)", "note": "Its own record lists doubts.", "r²SCAN+rVV10": 2.85, "PBEsol": 2.78, "rev-vdW-DF2": 2.69}, {"member": "bare β-Mo₂N(001)", "note": "A reacted structure lies 1.4 eV lower in PBEsol. Its own record lists doubts.", "PBEsol": 1.15, "r²SCAN+rVV10": 1.15, "RPBE": 0.97}, {"member": "bare β-Si₃N₄(0001)", "r²SCAN+rVV10": 1.1, "PBEsol": 1.21, "rev-vdW-DF2": 1.06}, {"member": "chlorinated monoclinic HfO₂(-111), with 2.3 terminal Cl and 6.9 bridging Cl per nm²", "note": "The surface reacts, and a lower structure may well have been missed.", "r²SCAN+rVV10": 2.35, "PBEsol": 2.26, "rev-vdW-DF2": 2.25}, {"member": "fluorinated α-Al₂O₃(0001), with 15.3 bridging F per nm²", "r²SCAN+rVV10": 4.68, "PBEsol": 4.94, "rev-vdW-DF2": 4.57}, {"member": "graphene", "note": "In PBEsol its lone adatom is another, from a wider search.", "r²SCAN+rVV10": 4.21, "PBEsol": 4.29, "rev-vdW-DF2": 4.06}, {"member": "hydroxylated monoclinic HfO₂(-111), with 2.3 terminal OH and 2.3 bridging OH per nm²", "note": "The surface reacts, and a lower structure may well have been missed.", "r²SCAN+rVV10": 2.72, "PBEsol": 2.79, "rev-vdW-DF2": 2.66}, {"member": "hydroxylated α-Al₂O₃(0001), with 15.3 bridging OH per nm²", "note": "Its flat form's atoms differ in height by 1.0 Å, so that form isn't a level layer. Its own record lists doubts.", "r²SCAN+rVV10": 3.96, "PBEsol": 4.19, "rev-vdW-DF2": 3.9}, {"member": "monolayer 1T-HfS₂", "note": "The surface reacts, and a lower structure may well have been missed.", "r²SCAN+rVV10": 1.46, "PBEsol": 1.07, "rev-vdW-DF2": 1.27}, {"member": "monolayer 1T-PtSe₂", "note": "Its flat form's atoms differ in height by 1.0 Å, so that form isn't a level layer. A reacted structure lies 3.8 eV lower in r²SCAN+rVV10. Its own record lists doubts.", "r²SCAN+rVV10": 3.39, "PBEsol": 3.31, "rev-vdW-DF2": 3.19}, {"member": "monolayer 1T-SnS₂", "note": "The surface reacts, and a lower structure may well have been missed.", "r²SCAN+rVV10": 1.01, "PBEsol": 0.76, "rev-vdW-DF2": 0.77}, {"member": "monolayer MoSe₂", "note": "Its flat form's atoms differ in height by 0.9 Å, so that form isn't a level layer. Its own record lists doubts.", "r²SCAN+rVV10": 3.61, "PBEsol": 3.58, "rev-vdW-DF2": 3.47}, {"member": "monolayer MoS₂", "note": "A reacted structure lies 1.1 eV lower in r²SCAN+rVV10. Its own record lists doubts.", "r²SCAN+rVV10": 3.39, "PBEsol": 3.31, "rev-vdW-DF2": 3.27}, {"member": "monolayer MoTe₂", "note": "Its flat form's atoms differ in height by 1.0 Å, so that form isn't a level layer. A reacted structure lies 3.8 eV lower in r²SCAN+rVV10. Its own record lists doubts.", "r²SCAN+rVV10": 3.29, "PBEsol": 3.3, "rev-vdW-DF2": 3.2}, {"member": "monolayer WSe₂", "note": "Its flat form's atoms differ in height by 1.0 Å, so that form isn't a level layer. Its own record lists doubts.", "r²SCAN+rVV10": 3.8, "PBEsol": 3.82, "rev-vdW-DF2": 3.65}, {"member": "monolayer WS₂", "note": "Its own record lists doubts.", "r²SCAN+rVV10": 3.61, "PBEsol": 3.55, "rev-vdW-DF2": 3.48}, {"member": "monolayer h-BN", "note": "In rev-vdW-DF2 its lone adatom is another, from a wider search.", "r²SCAN+rVV10": 4.22, "PBEsol": 4.31, "rev-vdW-DF2": 4.08}, {"member": "α-cristobalite SiO₂(101) with 2.4 OSiMe₃ and 2.4 OH per nm²", "note": "Its flat form's atoms differ in height by 1.0 Å, so that form isn't a level layer. A reacted structure lies 1.7 eV lower in r²SCAN+rVV10. In PBEsol a structure is from another search. Its own record lists doubts.", "r²SCAN+rVV10": 3.89, "PBEsol": 3.98, "rev-vdW-DF2": 3.87}, {"member": "α-cristobalite SiO₂(101) with 4.9 Cl per nm²", "note": "A reacted structure lies 3.4 eV lower in r²SCAN+rVV10. Its own record lists doubts.", "r²SCAN+rVV10": 4.28, "rev-vdW-DF2": 4.18}, {"member": "α-cristobalite SiO₂(101) with 4.9 F per nm²", "note": "A reacted structure lies 0.9 eV lower in r²SCAN+rVV10. Its own record lists doubts.", "r²SCAN+rVV10": 4.42, "rev-vdW-DF2": 4.32}, {"member": "α-cristobalite SiO₂(101) with 4.9 NH₂ per nm²", "note": "Its own record lists doubts.", "r²SCAN+rVV10": 3.64}, {"member": "α-cristobalite SiO₂(101) with 4.9 Si–CH₃ per nm²", "note": "A reacted structure lies 2.1 eV lower in r²SCAN+rVV10. Its own record lists doubts.", "r²SCAN+rVV10": 4.22, "rev-vdW-DF2": 4.13}, {"member": "α-cristobalite SiO₂(101) with 4.9 Si–H per nm²", "note": "The surface reacts, and a lower structure may well have been missed.", "r²SCAN+rVV10": 2.53, "PBEsol": 2.48, "rev-vdW-DF2": 2.48}, {"member": "α-cristobalite SiO₂(101) with 4.9 single silanols per nm²", "note": "A reacted structure lies 0.4 eV lower in r²SCAN+rVV10. Its own record lists doubts.", "r²SCAN+rVV10": 4.1, "PBEsol": 4.28, "rev-vdW-DF2": 4.01}, {"member": "β-Si₃N₄(0001) with 6.0 Si–H and 6.0 NH per nm²", "note": "The surface reacts, and a lower structure may well have been missed.", "r²SCAN+rVV10": 2.04, "PBEsol": 2.03, "rev-vdW-DF2": 2.06}, {"member": "β-Si₃N₄(10-10) with 4.5 NH₂ and 4.5 NH per nm²", "note": "A reacted structure lies 0.5 eV lower in r²SCAN+rVV10. Its own record lists doubts.", "r²SCAN+rVV10": 3.43, "PBEsol": 3.5}]}, {"quantity": "heaped less flat, for the whole cluster (positive if flat is lower), in eV", "methods_and_checks": ["Slab DFT in our DFT code, on the lowest flat and heaped clusters that a search with learned potentials and DFT found. Each semilocal method relaxed those, and any hybrid's or VASP's values are single points. A positive binding is a gain. One that breaks or much stretches a bond of the slab counts as reacted, and is used only where no other was found, or where most clusters react. A cluster is heaped if an atom sits on top of others, or stands over 1.2 Å above one and clearly further from the slab, so an upright one counts. Any other is called flat, and can be tilted, puckered or even three-dimensional. Either may be a saddle. This method missed our own marks against measurements. In r²SCAN+rVV10, dimers' binding on metals had a median error of 47% (0.09 eV; always guessing the measured median gives 34%), too strong in 6 of 14, with the right sign in 10 of 11 changes over 0.1 eV. Lone atoms' binding, nearly all on metals, had a median error of 26% (0.53 eV; always guessing the measured median gives 15%), too strong in 21 of 26, with the right sign in 48 of 62 changes over 0.1 eV. Whether the flat cluster of six is the lower gave the observed wetting in 50 of 59 pairs, and wrongly said 'wets' in 9 and 'does not wet' in 0, while guessing that metals alone are wetted gets 50. No nitride, silica or passivated face was among these. The search can miss a form's lowest cluster, and the slab, its mesh or a sheet's cell can be too small. A search of twice the effort from another seed, on 25 random pairs whose surface mostly stays intact, ended over 0.1 eV lower for 8 of 129 structures and as much higher for 1 (by at most 1.2 eV, or 11% of that one's binding against free atoms). It found 6 forms that the first hadn't, and missed 3. With a denser mesh (and a metal one layer thicker) or a wider sheet, the binding per atom of 12 clusters of four against free atoms moved by at most 0.09 eV (2%). Heaped less flat moved by at most 0.11 eV (10% of its mean size), but for one case whose new search missed the lowest heap, by 2.0 eV."], "members": [{"member": "Co(0001)", "RPBE": 1.58, "r²SCAN+rVV10": 1.89}, {"member": "Cu(100)", "note": "Its own record lists doubts.", "r²SCAN+rVV10": 1.91, "RPBE": 1.42, "PBEsol": 1.83}, {"member": "Cu(111)", "r²SCAN+rVV10": 1.71, "RPBE": 1.33, "PBEsol": 1.7}, {"member": "Ir(111)", "r²SCAN+rVV10": 1.42, "RPBE": 1.14, "PBEsol": 1.48}, {"member": "Mo(110)", "r²SCAN+rVV10": 3.3, "RPBE": 2.89, "PBEsol": 3.29}, {"member": "Pt(111)", "note": "Its own record lists doubts.", "r²SCAN+rVV10": 1.12, "RPBE": 0.79, "PBEsol": 1.12}, {"member": "Rh(111)", "note": "Its own record lists doubts.", "PBEsol": 1.3, "r²SCAN+rVV10": 1.2, "RPBE": 0.94}, {"member": "Ru(0001)", "r²SCAN+rVV10": 1.8, "RPBE": 1.39, "PBEsol": 1.77}, {"member": "Si(111), with one CH₃ on each top Si atom", "note": "A reacted structure lies 9.9 eV lower in r²SCAN+rVV10. A cluster on top may be only metastable, and bindings can't be compared between metals here. Its own record lists doubts.", "r²SCAN+rVV10": -1.29, "PBEsol": -1.07, "rev-vdW-DF2": -0.48}, {"member": "Ta(110)", "r²SCAN+rVV10": 3.95, "RPBE": 3.55, "PBEsol": 3.78}, {"member": "TiN(111), with a full layer of O in the places of the next N", "note": "A reacted structure lies 0.6 eV lower in r²SCAN+rVV10. Its own record lists doubts.", "r²SCAN+rVV10": -0.45}, {"member": "TiN(111), with a full layer of O in the places of the next N, and H on one O in three", "note": "A reacted structure lies 2.5 eV lower in r²SCAN+rVV10. Its own record lists doubts.", "r²SCAN+rVV10": -0.89, "RPBE": -0.92, "PBEsol": -0.31}, {"member": "W(110)", "r²SCAN+rVV10": 2.98, "RPBE": 2.6, "PBEsol": 2.94}, {"member": "a free monolayer of MoS₂, with one top S in 16 missing", "note": "Its own record lists doubts.", "r²SCAN+rVV10": 1.28, "PBEsol": 1.47, "rev-vdW-DF2": 1.03}, {"member": "bare AlN(10-10)", "r²SCAN+rVV10": 1.13, "PBEsol": 1.51, "rev-vdW-DF2": 1.38}, {"member": "bare GaN(10-10)", "r²SCAN+rVV10": 0.94, "PBEsol": 1.17, "rev-vdW-DF2": 1.25}, {"member": "bare IrO₂(110)", "note": "Its own record lists doubts.", "r²SCAN+rVV10": 0.43, "RPBE": -0.02, "PBEsol": 0.38}, {"member": "bare MgO(100)", "r²SCAN+rVV10": -0.68, "PBEsol": -0.44, "rev-vdW-DF2": -0.52}, {"member": "bare NiAl(110)", "r²SCAN+rVV10": 2.08, "RPBE": 1.63}, {"member": "bare RuAl(110)", "note": "Its own record lists doubts.", "PBEsol": 1.71, "r²SCAN+rVV10": 1.66, "RPBE": 1.26}, {"member": "bare RuO₂(110)", "note": "Its own record lists doubts.", "PBEsol": 0.36, "r²SCAN+rVV10": 0.58, "RPBE": 0.29}, {"member": "bare TaC(100)", "r²SCAN+rVV10": 1.24, "RPBE": 0.76, "PBEsol": 1.34}, {"member": "bare TiC(100)", "r²SCAN+rVV10": 1.78, "RPBE": 1.46, "PBEsol": 1.91}, {"member": "bare TiN(100)", "r²SCAN+rVV10": -0.21, "RPBE": -0.6, "PBEsol": -0.08}, {"member": "bare WC(0001), ending in W", "r²SCAN+rVV10": 3.63, "RPBE": 3.22, "PBEsol": 3.61}, {"member": "bare ZrN(100)", "note": "Its own record lists doubts.", "r²SCAN+rVV10": -0.22, "RPBE": -0.58, "PBEsol": -0.07}, {"member": "bare monoclinic HfO₂(-111)", "note": "A reacted structure lies 0.4 eV lower in r²SCAN+rVV10. In rev-vdW-DF2 its lone adatom is another, from a wider search. Its own record lists doubts.", "r²SCAN+rVV10": -0.69, "PBEsol": -0.84, "rev-vdW-DF2": -0.82}, {"member": "bare monoclinic WO₃(001)", "note": "Its own record lists doubts.", "r²SCAN+rVV10": 0.72, "PBEsol": 0.9, "rev-vdW-DF2": 0.52}, {"member": "bare monoclinic ZrO₂(-111)", "note": "Its own record lists doubts.", "r²SCAN+rVV10": -0.67, "PBEsol": -0.81, "rev-vdW-DF2": -0.78}, {"member": "bare rutile TiO₂(110)", "r²SCAN+rVV10": -0.03, "PBEsol": 0.19, "rev-vdW-DF2": -0.02}, {"member": "bare α-Al₂O₃(0001)", "note": "Its flat form's atoms differ in height by 1.5 Å, so that form isn't a level layer.", "r²SCAN+rVV10": 0.17, "PBEsol": 0.17, "rev-vdW-DF2": 0.16}, {"member": "bare α-MoO₃(010)", "note": "Its own record lists doubts.", "r²SCAN+rVV10": 0.88, "PBEsol": 1.12, "rev-vdW-DF2": 1.13}, {"member": "bare β-Mo₂N(001)", "note": "A reacted structure lies 1.4 eV lower in PBEsol. Its own record lists doubts.", "PBEsol": 0.35, "r²SCAN+rVV10": 0.16, "RPBE": -0.41}, {"member": "bare β-Si₃N₄(0001)", "r²SCAN+rVV10": 2.14, "PBEsol": 2.0, "rev-vdW-DF2": 2.02}, {"member": "fluorinated α-Al₂O₃(0001), with 15.3 bridging F per nm²", "r²SCAN+rVV10": -0.2, "PBEsol": -0.21, "rev-vdW-DF2": -0.12}, {"member": "graphene", "note": "In PBEsol its lone adatom is another, from a wider search.", "r²SCAN+rVV10": -0.56, "PBEsol": -0.03, "rev-vdW-DF2": -0.05}, {"member": "hydroxylated α-Al₂O₃(0001), with 15.3 bridging OH per nm²", "note": "Its flat form's atoms differ in height by 1.0 Å, so that form isn't a level layer. Its own record lists doubts.", "r²SCAN+rVV10": -0.76, "PBEsol": -0.56, "rev-vdW-DF2": -0.51}, {"member": "monolayer 1T-PtSe₂", "note": "Its flat form's atoms differ in height by 1.0 Å, so that form isn't a level layer. A reacted structure lies 3.8 eV lower in r²SCAN+rVV10. Its own record lists doubts.", "r²SCAN+rVV10": -0.13, "PBEsol": -0.12, "rev-vdW-DF2": -0.09}, {"member": "monolayer MoSe₂", "note": "Its flat form's atoms differ in height by 0.9 Å, so that form isn't a level layer. Its own record lists doubts.", "r²SCAN+rVV10": -0.69, "PBEsol": -0.71, "rev-vdW-DF2": -0.6}, {"member": "monolayer MoS₂", "note": "A reacted structure lies 1.1 eV lower in r²SCAN+rVV10. Its own record lists doubts.", "r²SCAN+rVV10": -0.25, "PBEsol": 0.11, "rev-vdW-DF2": -0.22}, {"member": "monolayer MoTe₂", "note": "Its flat form's atoms differ in height by 1.0 Å, so that form isn't a level layer. A reacted structure lies 3.8 eV lower in r²SCAN+rVV10. Its own record lists doubts.", "r²SCAN+rVV10": -0.26, "PBEsol": -0.11}, {"member": "monolayer WSe₂", "note": "Its flat form's atoms differ in height by 1.0 Å, so that form isn't a level layer. Its own record lists doubts.", "r²SCAN+rVV10": -0.66, "PBEsol": -0.48, "rev-vdW-DF2": -0.57}, {"member": "monolayer WS₂", "note": "Its own record lists doubts.", "r²SCAN+rVV10": -0.5, "PBEsol": -0.95, "rev-vdW-DF2": -0.57}, {"member": "monolayer h-BN", "note": "In rev-vdW-DF2 its lone adatom is another, from a wider search.", "r²SCAN+rVV10": -0.74, "PBEsol": -0.64, "rev-vdW-DF2": -0.64}, {"member": "α-cristobalite SiO₂(101) with 2.4 OSiMe₃ and 2.4 OH per nm²", "note": "Its flat form's atoms differ in height by 1.0 Å, so that form isn't a level layer. A reacted structure lies 1.7 eV lower in r²SCAN+rVV10. In PBEsol a structure is from another search. Its own record lists doubts.", "r²SCAN+rVV10": 0.34, "PBEsol": 0.71, "rev-vdW-DF2": 0.27}, {"member": "α-cristobalite SiO₂(101) with 4.9 F per nm²", "note": "A reacted structure lies 0.9 eV lower in r²SCAN+rVV10. Its own record lists doubts.", "r²SCAN+rVV10": -1.09, "rev-vdW-DF2": -0.47}, {"member": "α-cristobalite SiO₂(101) with 4.9 NH₂ per nm²", "note": "Its own record lists doubts.", "r²SCAN+rVV10": 0.42}, {"member": "α-cristobalite SiO₂(101) with 4.9 Si–CH₃ per nm²", "note": "A reacted structure lies 2.1 eV lower in r²SCAN+rVV10. Its own record lists doubts.", "r²SCAN+rVV10": -0.21, "rev-vdW-DF2": -0.28}, {"member": "α-cristobalite SiO₂(101) with 4.9 single silanols per nm²", "note": "A reacted structure lies 0.4 eV lower in r²SCAN+rVV10. Its own record lists doubts.", "r²SCAN+rVV10": -0.28, "PBEsol": -0.19, "rev-vdW-DF2": -0.32}, {"member": "β-Si₃N₄(10-10) with 4.5 NH₂ and 4.5 NH per nm²", "note": "A reacted structure lies 0.5 eV lower in r²SCAN+rVV10. Its own record lists doubts.", "r²SCAN+rVV10": 0.13, "PBEsol": 0.25}], "agreement": {"margin": 0.05, "PBEsol against r²SCAN+rVV10": {"on_each_member's_sign": {"agree": 41, "disagree": 1, "too_close_to_tell": 2}, "on_each_pair's_order": {"agree": 867, "disagree": 31, "too_close_to_tell": 48}, "mean_difference": 0.09, "mean_absolute_difference_as_percent_of_the_mean_size": 15.2, "mean_absolute_difference_in_changes_between_members_as_percent_of_their_mean_size": 14.9}, "rev-vdW-DF2 against r²SCAN+rVV10": {"on_each_member's_sign": {"agree": 23, "disagree": 0, "too_close_to_tell": 2}, "on_each_pair's_order": {"agree": 244, "disagree": 26, "too_close_to_tell": 30}, "mean_difference": 0.101, "mean_absolute_difference_as_percent_of_the_mean_size": 27.4, "mean_absolute_difference_in_changes_between_members_as_percent_of_their_mean_size": 29.8}, "RPBE against r²SCAN+rVV10": {"on_each_member's_sign": {"agree": 19, "disagree": 1, "too_close_to_tell": 1}, "on_each_pair's_order": {"agree": 201, "disagree": 0, "too_close_to_tell": 9}, "mean_difference": -0.371, "mean_absolute_difference_as_percent_of_the_mean_size": 22.8, "mean_absolute_difference_in_changes_between_members_as_percent_of_their_mean_size": 7.8}}}]}